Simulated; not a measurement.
{"material": "F-43m ZnTe(110) on P-3m1 SrMg₂N₂(10-11)", "family": "junctions of semiconductors and insulators", "design": {"substrate": "SrMg2N2", "film": "ZnTe", "fit": 1}, "method": "One abrupt interface between two stoichiometric slabs in vacuum, at 0 K, with the film strained to the substrate. Indices are on the axes of each space group's standard setting. Each crystal was relaxed beforehand in r²SCAN+rVV10 in VASP. The learned potential PET-MAD ranked its faces and endings, and with D3 chose the arrangement, and but for magnetic metals and some other magnets set the film's thinning and inner displacements and each slab's far face, which DFT holds as they are. r²SCAN+rVV10 in our DFT code (PAW, 480 eV, dipole correction) relaxed up to 6 Å on each side of the interface, and the same atoms of each slab alone, for up to three pairs of endings. The values are those of the pair with the highest work of separation less the cost of its two cuts, which is the potential's less what the bare slabs gain in DFT. Band edges are those of the unstrained bulk crystals in HSE06, plus any spin–orbit shift from r²SCAN in VASP, lined up by the atoms' potentials in each slab's middle, and followed to the interface along any field there.", "check_against_measurements": {"summary": "The valence offsets were compared with published measurements on 103 pairs, whatever face was measured, and the conduction offsets on 40, many of them derived from measured gaps. They were 0.91 and 0.93 eV off (root mean square). Half of the valence offsets were within 0.38 eV, but 19 missed by over 1 eV, and the worst by 3.9 eV. Sorted afterwards, those with a face that is said to be made neutral by a partly filled plane, or with a warning of a field, did no better than predicting no change, and those with a gap of over 6 eV were about 1.2 eV off. The work and the dipole are unchecked. About a fifth of the library was added after this comparison: most of its magnets, ordered alloys and semimetals, every crystal of over 24 atoms, and those with Pr, Nd or a noble gas.", "properties": {"valence offset": {"bar": "missed, with a mean error in a change of 0.92 eV, against a bar of 0.35 and 1.76 for predicting no change", "least_change_taken_as_resolved": "0.95 eV"}, "conduction offset": {"bar": "missed, with a mean error in a change of 0.70 eV, against a bar of 0.35 and 1.42 for predicting no change", "least_change_taken_as_resolved": "0.95 eV"}}}, "known_limit": "Our DFT code often warns that a k-mesh, which is shifted off Γ, lacks the crystal's symmetry. For 107 bulk crystals with that warning, the HSE06 gaps were within 0.1 eV of VASP's. Its effect on the slabs is untested.", "warnings": ["Nothing tests how far the two crystals would react in time, or whether this interface could be grown. Other faces, endings or oxygen contents can give very different values."], "caution": "Some of these results are doubtful; see the notes after them.", "substrate": {"formula": "SrMg2N2", "space_group": "P-3m1", "lattice_lengths_A": [3.603, 3.603, 6.334], "face": "(10-11)", "cells_in_the_ending": 1, "outer_planes_before_relaxing": "Mg, SrN₂ at 0.8 Å, Mg at 1.7 Å, Mg at 2.8 Å", "on_the_relaxed_bare_face": "each element's outermost atom lies at a depth of 0.0 Å for Mg, 0.4 Å for Sr and 0.5 Å for N", "hse06_gap_eV": 2.95, "r2scan_rvv10_gap_without_spin_orbit_coupling_eV": 2.42, "spin_orbit_coupling_included": true, "bare_ionisation_energy_eV": 3.59, "bare_electron_affinity_eV": 0.64}, "film": {"formula": "ZnTe", "space_group": "F-43m", "lattice_lengths_A": [6.085, 6.085, 6.085], "face": "(110)", "cells_in_the_ending": 1, "outer_planes_before_relaxing": "ZnTe, ZnTe at 2.2 Å", "on_the_relaxed_bare_face": "each element's outermost atom lies at a depth of 0.0 Å for Te and 0.8 Å for Zn", "note": "The lattice lengths are the unstrained crystal's, and the bare levels the strained film's.", "hse06_gap_eV": 2.03, "r2scan_rvv10_gap_without_spin_orbit_coupling_eV": 1.83, "spin_orbit_coupling_included": true, "bare_ionisation_energy_eV": 5.36, "bare_electron_affinity_eV": 3.32}, "fit": "5 cells of ZnTe(110) on 5 of SrMg₂N₂(10-11), with [1-12] along [2-1-1-3], in 127.2 Å² and 265 atoms; the film is strained by +0.0% and −2.8% in the plane and +0.9% along its normal", "values": {"valence_offset_eV": -0.09, "conduction_offset_eV": -1.0, "work_of_separation_J_per_m2": 0.48, "shortest_distance_across_A": 1.94, "interface_dipole_eV": 1.68, "alignment": "between types I and II, as the two valence edges are nearly level"}, "standard_errors": {}, "definitions": {"valence_offset_eV": "The film's valence edge less the substrate's.", "conduction_offset_eV": "The film's conduction edge less the substrate's.", "work_of_separation_J_per_m2": "The energy to part the interface into two relaxed slabs, with the film still strained.", "shortest_distance_across_A": "The shortest distance between an atom of the substrate and one of the film.", "interface_dipole_eV": "How far joining raises the film's levels against the substrate's, from where a common vacuum level puts them."}, "search": ["the learned potential PET-MAD, with D3's dispersion, relaxed 32 placings, and has a work of separation of 0.58 J/m² for this one", "SrMg₂N₂ ends, before relaxing and in one cell of its face, in Mg, SrN₂ at 0.8 Å, Mg at 1.7 Å, Mg at 2.8 Å", "ZnTe ends, before relaxing and in one cell of its face, in ZnTe, ZnTe at 2.2 Å"], "other_endings": [], "bonding": "shortest distance across 1.94 Å (Zn–N, the film's atom first); contacts within 1.17 times their covalent radii and 0.7 Å of both atoms' shortest: Zn–N 1.6 per nm² at 1.94–1.97 Å, Te–Mg 2.4 per nm² at 3.05–3.22 Å, Te–Sr 3.1 per nm² at 3.22–3.74 Å", "structure": {"cell_A": [[1.801, 7.061, 0.0], [-16.212, 7.061, 0.0], [0.0, 0.0, 51.84]], "symbols": "Mg N Sr N Mg Mg N Sr N Mg Mg N Sr N Mg Mg N Sr N Mg Mg N Sr N Mg Mg N Sr N Mg Mg N Sr N Mg Mg N Sr N Mg Mg N Sr N Mg Mg N Sr N Mg Mg N Sr N Mg Mg N Sr N Mg Mg N Sr N Mg Mg N Sr N Mg Mg N Sr N Mg Mg N Sr N Mg Mg N Sr N Mg Mg N Sr N Mg Mg N Sr N Mg Mg N Sr N Mg Mg N Sr N Mg Mg N Sr N Mg Mg N Sr N Mg Mg N Sr N Mg Mg N Sr N Mg Mg N Sr N Mg Mg N Sr N Mg Mg N Sr N Mg Mg N Sr N Mg Mg N Sr N Mg Mg N Sr N Mg Mg N Sr N Mg Mg N Sr N Mg Mg N Sr N Mg Mg N Sr N Mg Zn Te Zn Te Zn Te Zn Te Zn Te Zn Te Zn Te Zn Te Zn Te Zn Te Zn Te Zn Te Zn Te Zn Te Zn Te Zn Te Zn Te Zn Te Zn Te Zn Te Zn Te Zn Te Zn Te Zn Te Zn Te Zn Te Zn Te Zn Te Zn Te Zn Te Zn Te Zn Te Zn Te Zn Te Zn Te Zn Te Zn Te Zn Te Zn Te Zn Te Zn Te Zn Te Zn Te Zn Te Zn Te", "substrate_atoms": 175, "positions_from_the_learned_potential_A": [[-12.61, 9.84, 6.78], [-10.81, 10.78, 7.29], [-12.61, 12.98, 7.25], [-12.61, 7.88, 7.69], [-10.81, 8.8, 8.37], [-10.81, 11.28, 9.37], [-12.61, 12.23, 10.06], [-12.61, 7.19, 10.25], [-10.81, 9.29, 10.43], [-12.61, 10.24, 11.07], [-12.61, 12.65, 12.2], [-12.61, 6.55, 12.89], [-10.81, 8.61, 13.03], [-12.61, 10.66, 13.18], [-10.81, 11.62, 13.87], [-12.61, 6.97, 15.0], [-10.81, 7.93, 15.69], [-12.61, 9.99, 15.83], [-10.81, 12.04, 15.98], [-12.61, 13.0, 16.66], [-10.81, 8.35, 17.8], [-12.61, 9.31, 18.48], [-10.81, 11.36, 18.63], [-14.41, 6.36, 18.78], [-12.61, 7.32, 19.46], [-12.61, 9.73, 20.59], [-10.82, 10.68, 21.23], [-12.61, 12.79, 21.42], [-12.6, 7.74, 21.55], [-10.86, 8.68, 22.31], [-10.82, 11.15, 23.28], [-12.63, 12.11, 23.95], [-12.7, 6.96, 24.54], [-10.82, 9.21, 24.36], [-12.62, 10.14, 24.92], [-9.01, 9.84, 6.78], [-7.21, 10.78, 7.29], [-10.81, 5.92, 7.25], [-9.01, 7.88, 7.69], [-7.21, 8.8, 8.37], [-9.01, 4.22, 9.37], [-10.81, 5.17, 10.06], [-9.01, 7.19, 10.25], [-7.21, 9.29, 10.43], [-9.01, 10.24, 11.07], [-10.81, 5.59, 12.2], [-9.01, 6.55, 12.89], [-7.21, 8.61, 13.03], [-9.01, 10.66, 13.18], [-9.01, 4.56, 13.87], [-9.01, 6.97, 15.0], [-7.21, 7.93, 15.69], [-9.01, 9.99, 15.83], [-9.01, 4.98, 15.98], [-10.81, 5.94, 16.66], [-7.21, 8.35, 17.8], [-9.01, 9.31, 18.48], [-9.01, 4.3, 18.63], [-10.81, 6.36, 18.78], [-9.01, 7.32, 19.46], [-9.04, 9.73, 20.62], [-7.21, 10.61, 21.33], [-10.84, 5.74, 21.44], [-9.01, 7.74, 21.62], [-7.22, 8.65, 22.22], [-9.06, 4.14, 23.37], [-10.84, 5.05, 23.95], [-9.15, 7.05, 24.46], [-7.26, 9.26, 24.98], [-9.16, 10.3, 25.13], [-5.41, 9.84, 6.78], [-5.41, 3.72, 7.29], [-7.2, 5.92, 7.25], [-5.41, 7.88, 7.69], [-3.61, 8.8, 8.37], [-5.4, 4.22, 9.37], [-7.21, 5.17, 10.06], [-5.4, 7.19, 10.25], [-3.6, 9.29, 10.43], [-7.21, 3.18, 11.07], [-7.21, 5.59, 12.2], [-5.4, 6.55, 12.89], [-3.6, 8.61, 13.03], [-7.21, 3.6, 13.18], [-5.4, 4.56, 13.87], [-5.4, 6.97, 15.0], [-3.6, 7.93, 15.69], [-5.4, 9.99, 15.83], [-5.4, 4.98, 15.98], [-7.21, 5.94, 16.66], [-3.6, 8.35, 17.8], [-5.4, 9.31, 18.48], [-5.4, 4.3, 18.63], [-7.21, 6.36, 18.78], [-5.4, 7.32, 19.46], [-5.38, 9.72, 20.64], [-5.39, 3.57, 21.32], [-7.21, 5.68, 21.47], [-5.4, 7.75, 21.68], [-3.56, 8.66, 22.33], [-5.37, 4.09, 23.37], [-7.2, 5.01, 23.94], [-5.44, 6.88, 24.49], [-3.55, 9.38, 24.67], [-7.25, 3.32, 25.16], [-0.0, 2.78, 6.78], [-14.41, 10.78, 7.29], [0.0, 5.92, 7.25], [-0.0, 0.82, 7.69], [-14.41, 8.8, 8.37], [-14.41, 11.28, 9.37], [-0.0, 5.17, 10.06], [-0.0, 0.13, 10.25], [-14.41, 9.29, 10.43], [-0.0, 3.18, 11.07], [-0.0, 5.59, 12.2], [-14.41, 13.61, 12.89], [-14.41, 8.61, 13.03], [-0.0, 3.6, 13.18], [-14.41, 11.62, 13.87], [-14.41, 14.03, 15.0], [-14.41, 7.93, 15.69], [0.0, 2.92, 15.83], [-14.41, 12.04, 15.98], [0.0, 5.94, 16.66], [-14.41, 8.35, 17.8], [0.0, 2.25, 18.48], [-14.41, 11.36, 18.63], [-0.0, 6.36, 18.78], [0.0, 0.26, 19.46], [0.0, 2.67, 20.58], [-14.41, 10.7, 21.19], [0.03, 5.73, 21.4], [-0.0, 0.67, 21.55], [-14.41, 8.66, 22.26], [-14.38, 11.15, 23.25], [0.03, 5.04, 23.93], [1.77, 6.99, 24.48], [-14.37, 9.17, 24.26], [0.07, 3.07, 24.86], [-3.61, 2.78, 6.78], [-1.8, 3.72, 7.29], [-3.6, 5.92, 7.25], [-1.8, 7.88, 7.69], [-1.8, 1.74, 8.37], [-1.8, 4.22, 9.37], [-3.6, 5.17, 10.06], [-1.8, 7.19, 10.25], [-1.8, 2.23, 10.43], [-3.6, 3.18, 11.07], [-3.6, 5.59, 12.2], [-1.8, 6.55, 12.89], [-1.8, 1.55, 13.03], [-3.6, 3.6, 13.18], [-1.8, 4.56, 13.87], [-1.8, 6.97, 15.0], [-1.8, 0.87, 15.69], [-3.6, 2.92, 15.83], [-1.8, 4.98, 15.98], [-3.6, 5.94, 16.66], [-1.8, 1.29, 17.8], [-3.6, 2.25, 18.48], [-1.8, 4.3, 18.63], [-3.6, 6.36, 18.78], [-1.8, 7.32, 19.46], [-3.6, 2.67, 20.6], [-1.8, 3.64, 21.17], [-3.58, 5.71, 21.44], [-1.82, 7.75, 21.59], [-1.8, 1.58, 22.27], [-1.71, 4.07, 23.19], [-3.53, 5.04, 23.93], [-1.73, 6.79, 24.6], [-1.7, 2.18, 24.23], [-3.38, 3.17, 24.91], [-13.21, 12.02, 44.3], [-2.52, 1.67, 45.06], [-0.24, 7.54, 42.77], [-13.94, 13.84, 42.64], [-1.13, 3.98, 40.48], [-2.58, 1.82, 40.53], [-0.23, 7.52, 38.34], [-13.94, 13.84, 38.34], [-13.38, 12.46, 36.17], [-2.59, 1.83, 36.17], [-0.23, 7.52, 34.0], [-13.94, 13.84, 34.0], [-13.35, 12.45, 31.9], [-2.66, 1.85, 31.88], [-0.38, 7.51, 29.77], [-14.01, 13.89, 29.78], [-13.21, 12.11, 28.15], [-2.52, 1.55, 27.41], [-0.96, 3.55, 44.3], [-4.69, 7.32, 45.06], [-4.21, 6.13, 42.77], [-1.69, 5.37, 42.64], [-5.09, 2.57, 40.48], [-4.74, 7.46, 40.53], [-4.2, 6.11, 38.34], [-1.69, 5.36, 38.34], [-1.13, 3.99, 36.17], [-4.75, 7.48, 36.17], [-4.2, 6.11, 34.0], [-1.69, 5.36, 34.0], [-1.16, 3.97, 31.89], [-4.78, 7.5, 31.87], [-4.39, 5.97, 29.81], [-1.79, 5.34, 29.74], [-1.04, 3.54, 28.11], [-4.88, 7.29, 27.59], [-3.12, 9.2, 44.3], [-8.65, 5.91, 45.06], [-8.17, 4.72, 42.77], [-5.65, 3.96, 42.64], [-7.25, 8.22, 40.48], [-8.7, 6.05, 40.53], [-8.16, 4.7, 38.34], [-5.65, 3.95, 38.34], [-5.1, 2.58, 36.17], [-8.71, 6.07, 36.17], [-8.16, 4.7, 34.0], [-5.65, 3.95, 34.0], [-5.19, 2.64, 31.74], [-8.67, 6.07, 31.81], [-8.02, 4.67, 29.67], [-5.61, 3.75, 29.41], [-3.32, 8.98, 26.59], [-8.53, 6.09, 27.46], [-7.09, 7.79, 44.3], [-10.81, 11.56, 45.06], [-10.33, 10.37, 42.77], [-7.81, 9.61, 42.64], [-11.22, 6.8, 40.48], [-10.87, 11.7, 40.53], [-10.32, 10.35, 38.34], [-7.81, 9.6, 38.34], [-7.26, 8.23, 36.17], [-10.87, 11.72, 36.17], [-10.32, 10.35, 34.0], [-7.81, 9.6, 34.0], [-7.29, 8.29, 31.74], [-10.85, 11.74, 31.82], [-10.18, 10.4, 29.68], [-7.74, 9.6, 29.42], [-7.2, 8.55, 26.86], [-10.79, 11.71, 27.4], [-11.05, 6.38, 44.3], [-14.77, 10.15, 45.06], [-14.29, 8.96, 42.77], [-11.78, 8.2, 42.64], [-13.38, 12.45, 40.48], [-14.83, 10.29, 40.53], [-14.28, 8.93, 38.34], [-11.77, 8.19, 38.34], [-11.22, 6.81, 36.17], [-14.84, 10.31, 36.17], [-14.28, 8.93, 34.0], [-11.77, 8.19, 34.0], [-11.16, 6.82, 31.88], [-14.85, 10.33, 31.86], [-14.26, 8.91, 29.78], [-11.74, 8.28, 29.74], [-10.92, 6.5, 28.1], [-14.76, 10.18, 27.51]], "relaxed_positions_A": [[-12.61, 9.84, 6.78], [-10.81, 10.78, 7.29], [-12.61, 12.98, 7.25], [-12.61, 7.88, 7.69], [-10.81, 8.8, 8.37], [-10.81, 11.28, 9.37], [-12.61, 12.23, 10.06], [-12.61, 7.19, 10.25], [-10.81, 9.29, 10.43], [-12.61, 10.24, 11.07], [-12.61, 12.65, 12.2], [-12.61, 6.55, 12.89], [-10.81, 8.61, 13.03], [-12.61, 10.66, 13.18], [-10.81, 11.62, 13.87], [-12.61, 6.97, 15.0], [-10.81, 7.93, 15.69], [-12.61, 9.99, 15.83], [-10.81, 12.04, 15.98], [-12.61, 13.0, 16.66], [-10.81, 8.35, 17.8], [-12.61, 9.31, 18.48], [-10.81, 11.36, 18.63], [-14.41, 6.36, 18.78], [-12.61, 7.32, 19.46], [-12.61, 9.73, 20.58], [-10.81, 10.68, 21.23], [-12.61, 12.79, 21.41], [-12.6, 7.72, 21.57], [-10.84, 8.68, 22.3], [-10.81, 11.15, 23.28], [-12.61, 12.1, 23.94], [-12.68, 6.96, 24.49], [-10.8, 9.2, 24.36], [-12.62, 10.13, 24.88], [-9.01, 9.84, 6.78], [-7.21, 10.78, 7.29], [-10.81, 5.92, 7.25], [-9.01, 7.88, 7.69], [-7.21, 8.8, 8.37], [-9.01, 4.22, 9.37], [-10.81, 5.17, 10.06], [-9.01, 7.19, 10.25], [-7.21, 9.29, 10.43], [-9.01, 10.24, 11.07], [-10.81, 5.59, 12.2], [-9.01, 6.55, 12.89], [-7.21, 8.61, 13.03], [-9.01, 10.66, 13.18], [-9.01, 4.56, 13.87], [-9.01, 6.97, 15.0], [-7.21, 7.93, 15.69], [-9.01, 9.99, 15.83], [-9.01, 4.98, 15.98], [-10.81, 5.94, 16.66], [-7.21, 8.35, 17.8], [-9.01, 9.31, 18.48], [-9.01, 4.3, 18.63], [-10.81, 6.36, 18.78], [-9.01, 7.32, 19.46], [-9.04, 9.73, 20.61], [-7.2, 10.61, 21.33], [-10.84, 5.74, 21.44], [-9.0, 7.72, 21.62], [-7.21, 8.64, 22.16], [-9.05, 4.12, 23.38], [-10.83, 5.04, 23.95], [-9.14, 7.05, 24.45], [-7.26, 9.28, 25.04], [-9.16, 10.3, 25.13], [-5.41, 9.84, 6.78], [-5.41, 3.72, 7.29], [-7.2, 5.92, 7.25], [-5.41, 7.88, 7.69], [-3.61, 8.8, 8.37], [-5.4, 4.22, 9.37], [-7.21, 5.17, 10.06], [-5.4, 7.19, 10.25], [-3.6, 9.29, 10.43], [-7.21, 3.18, 11.07], [-7.21, 5.59, 12.2], [-5.4, 6.55, 12.89], [-3.6, 8.61, 13.03], [-7.21, 3.6, 13.18], [-5.4, 4.56, 13.87], [-5.4, 6.97, 15.0], [-3.6, 7.93, 15.69], [-5.4, 9.99, 15.83], [-5.4, 4.98, 15.98], [-7.21, 5.94, 16.66], [-3.6, 8.35, 17.8], [-5.4, 9.31, 18.48], [-5.4, 4.3, 18.63], [-7.21, 6.36, 18.78], [-5.4, 7.32, 19.46], [-5.37, 9.72, 20.63], [-5.39, 3.57, 21.32], [-7.22, 5.67, 21.47], [-5.4, 7.73, 21.67], [-3.57, 8.65, 22.31], [-5.38, 4.08, 23.36], [-7.2, 5.01, 23.95], [-5.42, 6.86, 24.5], [-3.56, 9.37, 24.67], [-7.24, 3.32, 25.17], [-0.0, 2.78, 6.78], [-14.41, 10.78, 7.29], [0.0, 5.92, 7.25], [-0.0, 0.82, 7.69], [-14.41, 8.8, 8.37], [-14.41, 11.28, 9.37], [-0.0, 5.17, 10.06], [-0.0, 0.13, 10.25], [-14.41, 9.29, 10.43], [-0.0, 3.18, 11.07], [0.0, 5.59, 12.2], [-14.41, 13.61, 12.89], [-14.41, 8.61, 13.03], [0.0, 3.6, 13.18], [-14.41, 11.62, 13.87], [-14.41, 14.03, 15.0], [-14.41, 7.93, 15.69], [0.0, 2.92, 15.83], [-14.41, 12.04, 15.98], [0.0, 5.94, 16.66], [-14.41, 8.35, 17.8], [0.0, 2.25, 18.48], [-14.41, 11.36, 18.63], [0.0, 6.36, 18.78], [0.0, 0.26, 19.46], [0.01, 2.67, 20.58], [-14.41, 10.69, 21.2], [0.04, 5.73, 21.39], [0.0, 0.66, 21.56], [-14.4, 8.66, 22.26], [-14.38, 11.15, 23.25], [0.03, 5.04, 23.92], [1.81, 7.0, 24.45], [-14.37, 9.16, 24.27], [0.06, 3.07, 24.84], [-3.61, 2.78, 6.78], [-1.8, 3.72, 7.29], [-3.6, 5.92, 7.25], [-1.8, 7.88, 7.69], [-1.8, 1.74, 8.37], [-1.8, 4.22, 9.37], [-3.6, 5.17, 10.06], [-1.8, 7.19, 10.25], [-1.8, 2.23, 10.43], [-3.6, 3.18, 11.07], [-3.6, 5.59, 12.2], [-1.8, 6.55, 12.89], [-1.8, 1.55, 13.03], [-3.6, 3.6, 13.18], [-1.8, 4.56, 13.87], [-1.8, 6.97, 15.0], [-1.8, 0.87, 15.69], [-3.6, 2.92, 15.83], [-1.8, 4.98, 15.98], [-3.6, 5.94, 16.66], [-1.8, 1.29, 17.8], [-3.6, 2.25, 18.48], [-1.8, 4.3, 18.63], [-3.6, 6.36, 18.78], [-1.8, 7.32, 19.46], [-3.59, 2.66, 20.6], [-1.8, 3.64, 21.17], [-3.58, 5.71, 21.44], [-1.81, 7.73, 21.61], [-1.79, 1.59, 22.26], [-1.72, 4.07, 23.19], [-3.54, 5.05, 23.93], [-1.68, 6.83, 24.51], [-1.72, 2.19, 24.24], [-3.39, 3.19, 24.9], [-13.24, 12.05, 44.37], [-2.56, 1.7, 45.13], [-0.27, 7.57, 42.84], [-13.97, 13.87, 42.71], [-1.16, 4.01, 40.55], [-2.61, 1.84, 40.6], [-0.27, 7.55, 38.42], [-13.97, 13.86, 38.42], [-13.42, 12.49, 36.25], [-2.62, 1.86, 36.24], [-0.27, 7.55, 34.07], [-13.97, 13.86, 34.07], [-13.38, 12.48, 31.95], [-2.69, 1.86, 31.94], [-0.44, 7.54, 29.79], [-14.05, 13.91, 29.84], [-13.26, 12.14, 28.21], [-2.5, 1.51, 27.42], [-0.99, 3.58, 44.37], [-4.72, 7.35, 45.13], [-4.24, 6.16, 42.84], [-1.72, 5.4, 42.71], [-5.12, 2.6, 40.55], [-4.77, 7.49, 40.6], [-4.23, 6.14, 38.42], [-1.72, 5.39, 38.42], [-1.17, 4.02, 36.25], [-4.78, 7.51, 36.24], [-4.23, 6.14, 34.07], [-1.72, 5.39, 34.07], [-1.19, 3.98, 31.94], [-4.81, 7.52, 31.94], [-4.42, 6.01, 29.87], [-1.83, 5.35, 29.79], [-1.1, 3.55, 28.14], [-4.91, 7.31, 27.64], [-3.16, 9.23, 44.37], [-8.68, 5.94, 45.13], [-8.2, 4.75, 42.84], [-5.68, 3.99, 42.71], [-7.29, 8.24, 40.55], [-8.74, 6.08, 40.6], [-8.19, 4.72, 38.42], [-5.68, 3.98, 38.42], [-5.13, 2.61, 36.25], [-8.74, 6.1, 36.24], [-8.19, 4.72, 34.07], [-5.68, 3.98, 34.07], [-5.22, 2.68, 31.8], [-8.7, 6.09, 31.88], [-8.06, 4.71, 29.72], [-5.64, 3.79, 29.5], [-3.31, 8.87, 26.52], [-8.58, 6.12, 27.51], [-7.12, 7.82, 44.37], [-10.84, 11.59, 45.13], [-10.36, 10.4, 42.84], [-7.85, 9.64, 42.71], [-11.25, 6.83, 40.55], [-10.9, 11.73, 40.6], [-10.35, 10.37, 38.42], [-7.84, 9.63, 38.42], [-7.29, 8.25, 36.25], [-10.91, 11.75, 36.24], [-10.35, 10.37, 34.07], [-7.84, 9.63, 34.07], [-7.32, 8.32, 31.78], [-10.87, 11.76, 31.89], [-10.2, 10.44, 29.71], [-7.76, 9.63, 29.49], [-7.22, 8.55, 26.87], [-10.84, 11.74, 27.46], [-11.08, 6.4, 44.37], [-14.8, 10.17, 45.13], [-14.32, 8.98, 42.84], [-11.81, 8.22, 42.71], [-13.41, 12.48, 40.55], [-14.86, 10.32, 40.6], [-14.32, 8.96, 38.42], [-11.81, 8.21, 38.42], [-11.25, 6.84, 36.25], [-14.87, 10.33, 36.24], [-14.32, 8.96, 34.07], [-11.81, 8.21, 34.07], [-11.19, 6.84, 31.94], [-14.88, 10.35, 31.94], [-14.31, 8.94, 29.82], [-11.77, 8.32, 29.81], [-10.98, 6.52, 28.18], [-14.82, 10.22, 27.58]], "largest_force_eV_per_A": 0.035}, "notes_on_the_results": {"warnings": ["The joined cell has rearranged, moving an atom of Zn in ZnTe by 1.3 Å, and another search could end elsewhere."]}, "run_times": ["structure search with the learned potential PET-MAD and D3 (265 atoms): 263 s on 16 vCPUs (Intel Xeon).", "r²SCAN+rVV10 potentials and edges of a bulk crystal in our DFT code, 2 runs (2 to 5 atoms): 4 to 6 s each on 16 vCPUs (AMD EPYC).", "HSE06 band edges of a bulk crystal in our DFT code, 2 runs (2 to 5 atoms): 9 to 26 s each on 16 vCPUs (Intel Xeon).", "r²SCAN+rVV10 relaxation of a slab in our DFT code, 3 runs (90 to 265 atoms): 104 to 1,552 s each on 16 vCPUs (Intel Xeon).", "r²SCAN+rVV10 single point of a slab in our DFT code (265 atoms): 444 s on 60 vCPUs (Intel Xeon).", "r²SCAN+rVV10 single point of a slab in our DFT code, 2 runs (90 to 175 atoms): 107 to 343 s each on 16 vCPUs (Intel Xeon)."]}